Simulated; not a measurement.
{"series": "Adsorption of Si2H6 on bare oxides", "what_changes": "the oxide", "about": "These values are gathered from the members' own records, and the series may have further members that aren't given here. A pair of members is compared in the methods that have both. The methods disagree on it if two put it in opposite orders, each by more than any stated margin, and it's otherwise too close to tell if one is within that margin. Signs are counted likewise. A percentage is null where the mean size is within the margin. Agreement between methods doesn't show that they're right.", "quantities": [{"quantity": "adsorption energy, in eV", "methods_and_checks": ["Plane-wave PAW DFT, with one adsorbate in a periodic slab's cell. A learned potential proposed the poses, r²SCAN+rVV10 relaxed the best, and the other functionals took its lowest structure, which they relaxed again on metals and left as it was elsewhere, so another form may be lower in them. Each value is for the lowest structure found in which the adsorbate stays whole, counted from the clean slab and the free adsorbate, and is negative for binding. A member that reacted in every start, or in effect in its lowest structure, is missing. Reactions weren't searched for and no barrier was calculated, so a member with no remark on a lower product may be only metastable too. Members can also differ in their cell, as each one's coverage shows, and unlike surfaces in their slab's thickness and in how fully they're ended."], "members": [{"member": "bare MgO(100)", "note": "0.7 per nm²; H partly bonded to the surface's Mg at 2.42 Å; its class is unchecked against measurements", "r²SCAN+rVV10": -0.52, "rev-vdW-DF2": -0.39, "RPBE-D3": -0.7, "HSE06-D3": -0.77, "ωB97M-V": -0.56}, {"member": "bare α-Al₂O₃(0001)", "note": "0.7 per nm²; H partly bonded to the surface's Al at 1.95 Å; the search also met a lower product of a reaction, at -1.44 eV in r²SCAN+rVV10; its class is unchecked against measurements", "r²SCAN+rVV10": -0.81, "rev-vdW-DF2": -0.72, "RPBE-D3": -0.73, "HSE06-D3": -0.98, "ωB97M-V": -0.81}, {"member": "bare α-quartz SiO₂(0001), closed by siloxane bridges", "note": "0.7 per nm²; no bond to the surface; its class is unchecked against measurements", "r²SCAN+rVV10": -0.23, "rev-vdW-DF2": -0.23, "RPBE-D3": -0.27, "HSE06-D3": -0.35, "ωB97M-V": -0.27}, {"member": "bare anatase TiO₂(101)", "note": "0.9 per nm²; H partly bonded to the surface's Ti at 2.34 Å; the search also met a lower product of a reaction, at -1.70 eV in r²SCAN+rVV10; that product may have a partly filled band, so its energy may depend more than usual on the coverage; its class is unchecked against measurements; its own record has a doubt", "r²SCAN+rVV10": -0.58, "rev-vdW-DF2": -0.49, "RPBE-D3": -0.58, "HSE06-D3": -0.73, "ωB97M-V": -0.62}, {"member": "bare Cu₂O(111)", "note": "0.8 per nm²; H bonded to the surface's Cu at 1.55 Å; counted from a metastable form of the clean slab; its class is unchecked against measurements; its own record has a doubt. ", "r²SCAN+rVV10": -1.04, "rev-vdW-DF2": -0.86, "RPBE-D3": -1.14, "HSE06-D3": -1.11, "ωB97M-V": -0.88}, {"member": "bare wurtzite ZnO(10-10)", "note": "0.7 per nm²; H partly bonded to the surface's Zn at 1.98 Å; the search also met a lower product of a reaction, at -2.51 eV in r²SCAN+rVV10; its class is unchecked against measurements", "r²SCAN+rVV10": -0.84, "rev-vdW-DF2": -0.67, "RPBE-D3": -0.84, "HSE06-D3": -0.91, "ωB97M-V": -0.82}, {"member": "bare β-Ga₂O₃(010)", "note": "0.7 per nm²; H partly bonded to the surface's Ga at 1.88 Å; counted from a metastable form of the clean slab; the search also met a lower product of a reaction, at -2.73 eV in r²SCAN+rVV10; its class is unchecked against measurements", "r²SCAN+rVV10": -1.08, "rev-vdW-DF2": -0.88, "RPBE-D3": -0.76, "HSE06-D3": -1.14, "ωB97M-V": -1.05}, {"member": "bare bixbyite Y₂O₃(111)", "note": "0.5 per nm²; Si bonded to the surface's O at 1.69 Å; the search also met a lower product of a reaction, at -2.26 eV in r²SCAN+rVV10; its class is unchecked against measurements", "r²SCAN+rVV10": -1.43, "rev-vdW-DF2": -1.14, "RPBE-D3": -0.97, "HSE06-D3": -1.67, "ωB97M-V": -1.44}, {"member": "bare monoclinic ZrO₂(-111)", "note": "0.8 per nm²; Si bonded to the surface's O at 1.72 Å; the search also met a lower product of a reaction, at -1.37 eV in r²SCAN+rVV10; its class is unchecked against measurements", "r²SCAN+rVV10": -1.01, "rev-vdW-DF2": -0.74, "RPBE-D3": -0.56, "HSE06-D3": -1.28, "ωB97M-V": -1.05}, {"member": "bare bixbyite In₂O₃(111)", "note": "0.6 per nm²; H partly bonded to the surface's In at 2.37 Å; the search also met a lower product of a reaction, at -3.68 eV in r²SCAN+rVV10; that product may have a partly filled band, so its energy may depend more than usual on the coverage; its class is unchecked against measurements; its own record has a doubt", "r²SCAN+rVV10": -0.71, "rev-vdW-DF2": -0.56, "RPBE-D3": -0.49, "HSE06-D3": -0.81, "ωB97M-V": -0.74}, {"member": "bare rutile SnO₂(110)", "note": "0.8 per nm²; H partly bonded to the surface's Sn at 2.15 Å; the search also met a lower product of a reaction, at -3.94 eV in r²SCAN+rVV10; that product may have a partly filled band, so its energy may depend more than usual on the coverage; its class is unchecked against measurements; its own record has a doubt", "r²SCAN+rVV10": -0.97, "rev-vdW-DF2": -0.8, "RPBE-D3": -0.65, "HSE06-D3": -1.1, "ωB97M-V": -1.01}, {"member": "bare hexagonal La₂O₃(0001)", "note": "0.8 per nm²; Si bonded to the surface's O at 1.71 Å; the search also met a lower product of a reaction, at -1.00 eV in r²SCAN+rVV10; its class is unchecked against measurements", "r²SCAN+rVV10": -0.72, "rev-vdW-DF2": -0.47, "RPBE-D3": -0.28, "HSE06-D3": -1.07, "ωB97M-V": -0.68}, {"member": "bare monoclinic HfO₂(-111)", "note": "0.8 per nm²; Si bonded to the surface's O at 1.72 Å; the search also met a lower product of a reaction, at -1.45 eV in r²SCAN+rVV10; its class is unchecked against measurements", "r²SCAN+rVV10": -1.13, "rev-vdW-DF2": -0.82, "RPBE-D3": -0.61, "HSE06-D3": -1.35, "ωB97M-V": -1.14}], "agreement": {"margin": 0.05, "all methods": {"on_each_member's_sign": {"agree": 13, "disagree": 0}, "on_each_pair's_order": {"agree": 41, "disagree": 26, "too_close_to_tell": 11}}, "rev-vdW-DF2 against r²SCAN+rVV10": {"on_each_member's_sign": {"agree": 13, "disagree": 0}, "on_each_pair's_order": {"agree": 68, "disagree": 0, "too_close_to_tell": 10}, "mean_difference": 0.177, "mean_absolute_difference_as_percent_of_the_mean_size": 20.8, "mean_absolute_difference_in_changes_between_members_as_percent_of_their_mean_size": 29.0}, "RPBE-D3 against r²SCAN+rVV10": {"on_each_member's_sign": {"agree": 13, "disagree": 0}, "on_each_pair's_order": {"agree": 48, "disagree": 16, "too_close_to_tell": 14}, "mean_difference": 0.192, "mean_absolute_difference_as_percent_of_the_mean_size": 28.3, "mean_absolute_difference_in_changes_between_members_as_percent_of_their_mean_size": 79.8}, "HSE06-D3 against r²SCAN+rVV10": {"on_each_member's_sign": {"agree": 13, "disagree": 0}, "on_each_pair's_order": {"agree": 63, "disagree": 3, "too_close_to_tell": 12}, "mean_difference": -0.169, "mean_absolute_difference_as_percent_of_the_mean_size": 19.9, "mean_absolute_difference_in_changes_between_members_as_percent_of_their_mean_size": 29.5}, "ωB97M-V against r²SCAN+rVV10": {"on_each_member's_sign": {"agree": 13, "disagree": 0}, "on_each_pair's_order": {"agree": 69, "disagree": 1, "too_close_to_tell": 8}, "mean_difference": 0.0, "mean_absolute_difference_as_percent_of_the_mean_size": 4.5, "mean_absolute_difference_in_changes_between_members_as_percent_of_their_mean_size": 15.5}}}]}